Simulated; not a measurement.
{"material": "amorphous Si₄₉Sr₃₀La₁₁Mg₁₀ oxide", "family": "silicate, aluminate and oxynitride glasses", "design": {"Al": 0, "Mg": 10, "Sr": 30, "La": 11, "Y": 0, "Sc": 0, "Ta": 0, "Ti": 0, "nitrogen": 0}, "nominal_atomic_percent": {"Si": 19.25, "Sr": 11.79, "La": 4.32, "Mg": 3.93, "O": 60.71}, "method": "One small cell of this glass, which a learned potential quenched from the melt. r²SCAN in the DFT code relaxed the atoms without spin, in a cell whose volume the potential had set, and HSE06 was run on the result. A gap lies between a cell's highest filled and lowest empty levels at Γ, so tail and defect states count. The formation energy is from the elements' crystals and O₂ and N₂ molecules, with no correction. The quench is many orders of magnitude faster than any real melt's, and the glass has no hydrogen or pores, so a deposited film may be denser or lighter. This composition may crystallise or unmix when it is really melted.", "check_against_measurements": "None of these values has been checked against measurements.", "atoms_in_the_cell": {"La": 4, "Mg": 3, "O": 48, "Si": 15, "Sr": 9}, "shows_crystalline_order": false, "formation_energy_ev_per_atom": -3.18, "r2scan_gap_ev": 4.433, "hse06_gap_ev": 5.467, "relaxation": {"converged": true, "steps": 5, "energy_change_ev": -0.09, "largest_force_left_ev_per_angstrom": 0.063}, "structure_from_the_learned_potential": {"cubic_cell_side_angstrom": 10.524, "positions_angstrom": {"La": [[9.6, 8.895, 7.67], [3.335, 8.637, 9.103], [2.923, 1.041, 3.387], [5.444, 3.812, 3.011]], "Mg": [[0.437, 2.949, 6.046], [8.494, 2.216, 7.66], [2.393, 4.51, 1.297]], "O": [[2.292, 3.292, 10.148], [4.663, 1.535, 1.516], [6.679, 1.973, 6.804], [4.481, 7.541, 0.638], [0.9, 5.021, 8.483], [3.877, 6.116, 9.08], [8.766, 6.872, 2.682], [8.452, 8.794, 10.108], [8.738, 0.558, 8.852], [1.156, 0.777, 1.835], [2.928, 8.184, 6.736], [9.319, 1.337, 5.989], [9.546, 0.318, 3.518], [6.175, 6.34, 2.984], [7.007, 5.236, 7.625], [7.809, 5.888, 5.042], [7.229, 3.577, 9.705], [5.643, 6.862, 6.235], [1.029, 1.495, 4.708], [6.411, 6.054, 10.108], [7.013, 1.817, 2.501], [0.177, 8.844, 2.22], [0.966, 8.934, 9.277], [1.351, 4.532, 5.187], [9.344, 0.377, 0.911], [5.097, 9.282, 5.643], [10.095, 6.684, 6.942], [5.894, 9.888, 2.62], [4.375, 4.838, 0.891], [5.813, 4.234, 5.645], [9.496, 3.944, 7.059], [7.776, 4.356, 2.879], [8.942, 5.671, 9.137], [7.52, 8.848, 6.477], [3.16, 0.368, 6.172], [3.775, 5.336, 4.476], [5.001, 2.036, 4.676], [5.455, 8.688, 8.229], [6.791, 0.317, 0.276], [1.838, 5.96, 2.875], [2.879, 9.235, 4.225], [0.575, 4.903, 0.603], [0.012, 9.531, 5.591], [3.385, 0.694, 8.784], [2.729, 3.487, 2.971], [10.198, 2.901, 9.669], [4.115, 2.701, 7.136], [1.54, 2.085, 7.468]], "Si": [[7.7, 5.884, 3.365], [2.339, 4.792, 3.926], [4.749, 6.101, 10.429], [5.438, 2.677, 6.104], [6.63, 5.579, 6.113], [2.993, 1.443, 7.39], [9.931, 5.319, 7.782], [3.436, 9.333, 5.735], [10.309, 0.505, 5.006], [8.293, 10.4, 10.237], [6.077, 0.728, 1.76], [10.375, 10.396, 2.142], [0.849, 3.986, 9.8], [5.996, 8.421, 6.757], [7.387, 5.078, 9.185]], "Sr": [[8.815, 3.032, 1.18], [1.009, 0.938, 9.798], [0.108, 7.371, 4.271], [4.742, 2.609, 9.812], [6.844, 8.056, 1.268], [7.096, 0.339, 4.773], [3.034, 5.597, 6.882], [4.011, 7.414, 3.118], [10.361, 7.227, 0.49]]}}, "structure_relaxed_by_dft": {"cubic_cell_side_angstrom": 10.524, "positions_angstrom": {"La": [[9.632, 8.896, 7.666], [3.341, 8.661, 9.08], [2.903, 1.084, 3.402], [5.462, 3.824, 3.005]], "Mg": [[0.427, 2.968, 6.044], [8.489, 2.197, 7.669], [2.399, 4.517, 1.296]], "O": [[2.298, 3.304, 10.136], [4.641, 1.481, 1.475], [6.665, 1.96, 6.826], [4.481, 7.539, 0.648], [0.889, 5.004, 8.481], [3.88, 6.099, 9.089], [8.764, 6.888, 2.713], [8.481, 8.789, 10.114], [8.774, 0.553, 8.863], [1.16, 0.766, 1.846], [2.889, 8.2, 6.721], [9.317, 1.316, 6.002], [9.545, 0.307, 3.529], [6.18, 6.335, 3.0], [6.996, 5.234, 7.651], [7.814, 5.875, 5.061], [7.191, 3.574, 9.73], [5.649, 6.853, 6.235], [1.01, 1.517, 4.705], [6.414, 6.063, 10.131], [6.991, 1.856, 2.452], [0.167, 8.846, 2.198], [0.975, 8.908, 9.257], [1.364, 4.541, 5.189], [9.342, 0.38, 0.92], [5.072, 9.255, 5.599], [10.059, 6.662, 6.96], [5.941, 9.907, 2.618], [4.392, 4.846, 0.903], [5.822, 4.227, 5.663], [9.476, 3.927, 7.07], [7.792, 4.367, 2.889], [8.936, 5.635, 9.172], [7.512, 8.861, 6.424], [3.152, 0.371, 6.148], [3.781, 5.348, 4.49], [5.028, 2.032, 4.678], [5.451, 8.689, 8.192], [6.803, 0.297, 0.266], [1.859, 5.963, 2.885], [2.853, 9.252, 4.193], [0.588, 4.919, 0.598], [0.063, 9.543, 5.586], [3.356, 0.689, 8.768], [2.741, 3.5, 2.987], [10.198, 2.901, 9.687], [4.103, 2.689, 7.122], [1.523, 2.071, 7.442]], "Si": [[7.7, 5.894, 3.39], [2.356, 4.804, 3.941], [4.75, 6.105, 10.437], [5.44, 2.671, 6.114], [6.635, 5.573, 6.13], [2.974, 1.436, 7.374], [9.916, 5.298, 7.796], [3.412, 9.334, 5.703], [10.309, 0.508, 5.014], [8.311, 10.39, 10.237], [6.078, 0.732, 1.741], [10.368, 10.397, 2.15], [0.849, 3.985, 9.808], [5.993, 8.423, 6.721], [7.373, 5.075, 9.212]], "Sr": [[8.826, 3.025, 1.187], [1.01, 0.932, 9.793], [0.134, 7.408, 4.257], [4.698, 2.61, 9.802], [6.864, 8.064, 1.269], [7.091, 0.333, 4.776], [3.036, 5.601, 6.893], [4.031, 7.415, 3.14], [10.372, 7.247, 0.475]]}}, "run_times": ["a learned potential's quench at 7 K/ps in LAMMPS, 4 melts to a run, 4 runs (397 to 402 atoms): 4,212 to 4,335 s each on 4 vCPUs (AMD EPYC).", "a learned potential's quench of 6 small cells in LAMMPS (79 atoms): 207 s on 4 vCPUs (AMD EPYC).", "r²SCAN relaxation, 6 runs (79 to 81 atoms): 19 to 100 s each on 16 vCPUs (AMD EPYC, Intel Xeon).", "r²SCAN single point, 6 runs (79 to 81 atoms): 12 to 26 s each on 16 vCPUs (Intel Xeon).", "HSE06 single point, 6 runs (79 to 81 atoms): 27 to 65 s each on 16 vCPUs (Intel Xeon)."]}